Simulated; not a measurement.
{"material": "Pbca HfO₂(001) on P4/nmm Ba₂OTe(001)", "family": "junctions of semiconductors and insulators", "design": {"substrate": "Ba2OTe", "film": "HfO2 Pbca", "fit": 1}, "method": "One abrupt interface between two stoichiometric slabs in vacuum, at 0 K, with the film strained to the substrate. Indices are on the axes of each space group's standard setting. Each crystal was relaxed beforehand in r²SCAN+rVV10 in VASP. The learned potential PET-MAD ranked its faces and endings, and with D3 chose the arrangement, and but for magnetic metals and some other magnets set the film's thinning and inner displacements and each slab's far face, which DFT holds as they are. r²SCAN+rVV10 in our DFT code (PAW, 480 eV, dipole correction) relaxed up to 6 Å on each side of the interface, and the same atoms of each slab alone, for up to three pairs of endings. The values are those of the pair with the highest work of separation less the cost of its two cuts, which is the potential's less what the bare slabs gain in DFT. Band edges are those of the unstrained bulk crystals in HSE06, plus any spin–orbit shift from r²SCAN in VASP, lined up by the atoms' potentials in each slab's middle, and followed to the interface along any field there.", "check_against_measurements": {"summary": "The valence offsets were compared with published measurements on 103 pairs, whatever face was measured, and the conduction offsets on 40, many of them derived from measured gaps. They were 0.91 and 0.93 eV off (root mean square). Half of the valence offsets were within 0.38 eV, but 19 missed by over 1 eV, and the worst by 3.9 eV. Sorted afterwards, those with a face that is said to be made neutral by a partly filled plane, or with a warning of a field, did no better than predicting no change, and those with a gap of over 6 eV were about 1.2 eV off. The work and the dipole are unchecked. About a fifth of the library was added after this comparison: most of its magnets, ordered alloys and semimetals, every crystal of over 24 atoms, and those with Pr, Nd or a noble gas.", "properties": {"valence offset": {"bar": "missed, with a mean error in a change of 0.92 eV, against a bar of 0.35 and 1.76 for predicting no change", "least_change_taken_as_resolved": "0.95 eV"}, "conduction offset": {"bar": "missed, with a mean error in a change of 0.70 eV, against a bar of 0.35 and 1.42 for predicting no change", "least_change_taken_as_resolved": "0.95 eV"}}}, "warnings": ["Nothing tests how far the two crystals would react in time, or whether this interface could be grown. Other faces, endings or oxygen contents can give very different values."], "caution": "Some of these results are doubtful; see the notes after them.", "substrate": {"formula": "Ba2OTe", "space_group": "P4/nmm", "lattice_lengths_A": [5.042, 5.042, 9.982], "face": "(001)", "cells_in_the_ending": 1, "outer_planes_before_relaxing": "Ba, Te at 0.4 Å, O at 2.4 Å", "on_the_relaxed_bare_face": "each element's outermost atom lies at a depth of 0.0 Å for Ba, 0.3 Å for Te and 2.4 Å for O", "hse06_gap_eV": 2.42, "r2scan_rvv10_gap_without_spin_orbit_coupling_eV": 2.1, "spin_orbit_coupling_included": true, "bare_ionisation_energy_eV": 4.44, "bare_electron_affinity_eV": 2.03}, "film": {"formula": "HfO2", "space_group": "Pbca", "lattice_lengths_A": [5.037, 9.968, 5.214], "face": "(001)", "cells_in_the_ending": 1, "outer_planes_before_relaxing": "O₂, O₂ at 0.6 Å, Hf₂ at 1.1 Å, Hf₂ at 1.4 Å (the cut goes through a plane of O₄, and leaves it partly filled, with O₂)", "on_the_relaxed_bare_face": "each element's outermost atom lies at a depth of 0.0 Å for O and 1.0 Å for Hf", "note": "The lattice lengths are the unstrained crystal's, and the bare levels the strained film's.", "hse06_gap_eV": 6.01, "r2scan_rvv10_gap_without_spin_orbit_coupling_eV": 4.88, "spin_orbit_coupling_included": true, "bare_ionisation_energy_eV": 9.22, "bare_electron_affinity_eV": 3.21}, "fit": "1 cell of HfO₂(001) on 2 of Ba₂OTe(001), with [100] along [100], in 50.8 Å² and 116 atoms; the film is strained by +1.2% and +0.1% in the plane and −0.4% along its normal", "values": {"valence_offset_eV": -3.95, "conduction_offset_eV": -0.35, "work_of_separation_J_per_m2": 0.59, "shortest_distance_across_A": 2.76, "interface_dipole_eV": 0.83, "alignment": "staggered (type II), with the lower conduction edge in HfO₂ and the higher valence edge in Ba₂OTe"}, "standard_errors": {}, "definitions": {"valence_offset_eV": "The film's valence edge less the substrate's.", "conduction_offset_eV": "The film's conduction edge less the substrate's.", "work_of_separation_J_per_m2": "The energy to part the interface into two relaxed slabs, with the film still strained.", "shortest_distance_across_A": "The shortest distance between an atom of the substrate and one of the film.", "interface_dipole_eV": "How far joining raises the film's levels against the substrate's, from where a common vacuum level puts them."}, "search": ["the learned potential PET-MAD, with D3's dispersion, relaxed 32 placings, and has a work of separation of 0.66 J/m² for this one", "Ba₂OTe ends, before relaxing and in one cell of its face, in Ba, Te at 0.4 Å, O at 2.4 Å", "HfO₂ ends, before relaxing and in one cell of its face, in O₂, O₂ at 0.6 Å, Hf₂ at 1.1 Å, Hf₂ at 1.4 Å (the cut goes through a plane of O₄, and leaves it partly filled, with O₂)"], "other_endings": [], "bonding": "shortest distance across 2.76 Å (O–Ba, the film's atom first); contacts within 1.17 times their covalent radii and 0.7 Å of both atoms' shortest: O–Ba 7.9 per nm² at 2.76–3.01 Å", "structure": {"cell_A": [[5.042, 0.0, 0.0], [0.0, 10.083, 0.0], [0.0, 0.0, 50.4]], "symbols": "Ba Te O Ba Ba O Te Ba Ba Te O Ba Ba O Te Ba Ba Te O Ba Ba O Te Ba Ba Te O Ba Ba O Te Ba O O O O Hf Hf Hf Hf O O O O O O O O Hf Hf Hf Hf O O O O O O O O Hf Hf Hf Hf O O O O O O O O Hf Hf Hf Hf O O O O O O O O Hf Hf Hf Hf O O O O O O O O Hf Hf Hf Hf O O O O O O O O Hf Hf Hf Hf O O O O", "substrate_atoms": 32, "positions_from_the_learned_potential_A": [[0.0, 2.52, 6.79], [2.52, 0.0, 7.12], [0.0, 2.53, 9.17], [5.04, 10.08, 10.08], [2.51, 2.52, 10.08], [2.52, 0.0, 10.96], [0.0, 2.52, 13.04], [2.52, 0.0, 13.4], [0.0, 2.52, 16.71], [2.52, 0.0, 17.06], [0.0, 2.52, 19.15], [5.04, 10.07, 20.1], [2.52, 2.5, 20.1], [2.51, 10.06, 20.95], [4.95, 2.52, 22.94], [2.52, 10.01, 23.43], [0.0, 7.57, 6.79], [2.52, 5.04, 7.12], [0.0, 7.57, 9.17], [5.04, 5.04, 10.08], [2.51, 7.56, 10.08], [2.52, 5.04, 10.96], [0.0, 7.56, 13.04], [2.52, 5.04, 13.4], [0.0, 7.56, 16.71], [2.52, 5.04, 17.06], [0.0, 7.56, 19.15], [5.04, 5.03, 20.1], [2.52, 7.54, 20.1], [2.52, 5.02, 20.95], [0.08, 7.56, 22.94], [2.52, 4.97, 23.43], [1.36, 0.86, 43.6], [3.68, 5.9, 43.61], [0.99, 8.09, 43.37], [4.05, 3.05, 43.37], [2.52, 2.05, 42.58], [2.52, 7.09, 42.58], [0.31, 9.68, 42.41], [4.73, 4.63, 42.42], [1.6, 3.73, 41.99], [3.44, 8.77, 41.99], [1.35, 1.01, 41.1], [3.7, 6.05, 41.11], [3.88, 1.0, 41.32], [1.17, 6.04, 41.32], [4.17, 3.63, 40.67], [0.87, 8.67, 40.67], [2.63, 9.75, 40.15], [2.41, 4.7, 40.15], [0.03, 1.98, 39.78], [5.01, 7.02, 39.78], [3.21, 8.0, 39.27], [1.82, 2.96, 39.27], [3.83, 0.62, 38.73], [1.21, 5.66, 38.73], [1.32, 0.56, 38.56], [3.72, 5.6, 38.56], [0.62, 7.98, 37.99], [4.42, 2.94, 37.99], [2.55, 1.98, 37.52], [2.49, 7.02, 37.52], [5.02, 9.74, 37.16], [0.02, 4.69, 37.16], [1.9, 3.73, 36.68], [3.14, 8.78, 36.69], [1.25, 1.04, 36.1], [3.79, 6.08, 36.1], [3.77, 1.04, 35.99], [1.27, 6.08, 35.99], [4.42, 3.73, 35.4], [0.62, 8.78, 35.4], [2.49, 9.73, 34.92], [2.54, 4.69, 34.92], [0.02, 1.98, 34.57], [5.01, 7.02, 34.57], [3.14, 7.98, 34.09], [1.9, 2.94, 34.09], [3.79, 0.6, 33.5], [1.25, 5.64, 33.5], [1.27, 0.6, 33.39], [3.77, 5.64, 33.39], [0.62, 7.98, 32.8], [4.42, 2.94, 32.8], [2.55, 1.98, 32.33], [2.49, 7.02, 32.33], [5.02, 9.74, 31.97], [0.02, 4.69, 31.97], [1.9, 3.73, 31.49], [3.14, 8.78, 31.49], [1.2, 1.07, 30.89], [3.84, 6.11, 30.89], [3.73, 1.01, 30.74], [1.31, 6.05, 30.74], [4.34, 3.7, 30.19], [0.7, 8.74, 30.19], [2.49, 9.73, 29.73], [2.56, 4.69, 29.73], [4.95, 1.95, 29.36], [0.1, 6.99, 29.35], [3.4, 8.09, 28.79], [1.64, 3.05, 28.79], [3.69, 0.63, 28.15], [1.36, 5.67, 28.15], [1.18, 0.62, 28.36], [3.87, 5.65, 28.36], [0.9, 7.96, 27.45], [4.14, 2.92, 27.45], [2.23, 2.04, 27.1], [2.81, 7.08, 27.1], [5.04, 9.64, 26.91], [5.04, 4.6, 26.91], [1.57, 3.64, 26.1], [3.48, 8.68, 26.1], [1.22, 0.72, 25.87], [3.82, 5.75, 25.87]], "relaxed_positions_A": [[0.0, 2.52, 6.79], [2.52, 0.0, 7.12], [0.0, 2.53, 9.17], [5.04, 10.08, 10.08], [2.51, 2.52, 10.08], [2.52, 0.0, 10.96], [0.0, 2.52, 13.04], [2.52, 0.0, 13.4], [0.0, 2.52, 16.71], [2.52, 0.0, 17.06], [0.0, 2.52, 19.15], [5.04, 10.06, 20.05], [2.54, 2.48, 20.03], [2.52, 10.03, 20.91], [4.83, 2.47, 23.16], [2.55, 9.96, 23.38], [0.0, 7.57, 6.79], [2.52, 5.04, 7.12], [0.0, 7.57, 9.17], [5.04, 5.04, 10.08], [2.51, 7.56, 10.08], [2.52, 5.04, 10.96], [0.0, 7.56, 13.04], [2.52, 5.04, 13.4], [0.0, 7.56, 16.71], [2.52, 5.04, 17.06], [0.0, 7.56, 19.15], [5.04, 5.02, 20.05], [2.5, 7.52, 20.04], [2.52, 4.99, 20.91], [0.21, 7.51, 23.16], [2.49, 4.92, 23.38], [1.37, 0.89, 43.41], [3.68, 5.93, 43.41], [0.99, 8.13, 43.17], [4.05, 3.09, 43.18], [2.53, 2.08, 42.39], [2.52, 7.13, 42.39], [0.31, 9.71, 42.22], [4.73, 4.66, 42.22], [1.6, 3.76, 41.8], [3.44, 8.8, 41.8], [1.35, 1.04, 40.91], [3.7, 6.08, 40.91], [3.88, 1.03, 41.13], [1.17, 6.08, 41.12], [4.17, 3.66, 40.48], [0.87, 8.7, 40.48], [2.63, 9.78, 39.96], [2.42, 4.74, 39.96], [0.04, 2.01, 39.59], [5.01, 7.05, 39.58], [3.22, 8.04, 39.08], [1.83, 3.0, 39.08], [3.83, 0.65, 38.54], [1.21, 5.69, 38.54], [1.32, 0.59, 38.37], [3.73, 5.63, 38.37], [0.62, 8.01, 37.8], [4.42, 2.97, 37.8], [2.55, 2.02, 37.33], [2.5, 7.06, 37.33], [5.02, 9.77, 36.97], [0.02, 4.72, 36.97], [1.9, 3.76, 36.49], [3.14, 8.81, 36.5], [1.25, 1.07, 35.91], [3.79, 6.11, 35.91], [3.77, 1.07, 35.79], [1.27, 6.11, 35.79], [4.42, 3.77, 35.2], [0.62, 8.81, 35.2], [2.5, 9.77, 34.73], [2.54, 4.72, 34.73], [0.03, 2.01, 34.37], [5.02, 7.05, 34.37], [3.14, 8.01, 33.9], [1.9, 2.97, 33.9], [3.79, 0.63, 33.31], [1.25, 5.67, 33.31], [1.27, 0.63, 33.2], [3.77, 5.67, 33.2], [0.62, 8.01, 32.61], [4.42, 2.97, 32.61], [2.55, 2.02, 32.13], [2.5, 7.06, 32.13], [5.02, 9.77, 31.77], [0.02, 4.72, 31.78], [1.9, 3.76, 31.3], [3.14, 8.81, 31.3], [1.21, 1.11, 30.74], [3.84, 6.15, 30.74], [3.73, 1.05, 30.57], [1.31, 6.09, 30.57], [4.37, 3.76, 30.02], [0.67, 8.8, 30.02], [2.49, 9.77, 29.51], [2.55, 4.73, 29.51], [4.97, 2.0, 29.16], [0.07, 7.04, 29.16], [3.33, 8.09, 28.66], [1.71, 3.05, 28.65], [3.72, 0.65, 27.99], [1.32, 5.7, 27.99], [1.19, 0.66, 28.16], [3.85, 5.7, 28.16], [0.85, 8.02, 27.35], [4.19, 2.98, 27.34], [2.29, 2.09, 26.88], [2.76, 7.13, 26.88], [5.07, 9.7, 26.68], [5.01, 4.66, 26.68], [1.61, 3.71, 25.99], [3.44, 8.75, 25.99], [1.32, 0.75, 25.69], [3.72, 5.79, 25.69]], "largest_force_eV_per_A": 0.059}, "notes_on_the_results": {"warnings": ["HfO₂'s bare levels, and so the dipole, are those of its partly filled plane, and may be far from a real surface's. So may the line-up, where the crystals hardly bond."]}, "run_times": ["structure search with the learned potential PET-MAD and D3 (116 atoms): 180 s on 16 vCPUs (Intel Xeon).", "r²SCAN+rVV10 potentials and edges of a bulk crystal in our DFT code, 2 runs (8 to 24 atoms): 6 to 12 s each on 16 vCPUs (AMD EPYC, Intel Xeon).", "HSE06 band edges of a bulk crystal in our DFT code (8 atoms): 8 s on 16 vCPUs (AMD EPYC).", "HSE06 band edges of a bulk crystal in our DFT code (24 atoms): 25 s on 60 vCPUs (AMD EPYC).", "r²SCAN+rVV10 relaxation of a slab in our DFT code, 3 runs (32 to 116 atoms): 24 to 430 s each on 16 vCPUs (AMD EPYC).", "r²SCAN+rVV10 single point of a slab in our DFT code, 3 runs (32 to 116 atoms): 12 to 124 s each on 16 vCPUs (AMD EPYC, Intel Xeon)."]}